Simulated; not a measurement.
{"material": "P6/mmm ScB₂(0001) on P6₃/mmc WS₂(0001)", "family": "metals on semiconductors and insulators", "design": {"substrate": "WS2", "film": "ScB2", "fit": 1}, "method": "One abrupt interface between two stoichiometric slabs in vacuum, at 0 K, with the film strained to the substrate. Indices are on the axes of each space group's standard setting. Each crystal was relaxed beforehand in r²SCAN+rVV10 in VASP. The learned potential PET-MAD ranked its faces and endings, and with D3 chose the arrangement, and but for magnetic metals and some other magnets set the film's thinning and inner displacements and each slab's far face, which DFT holds as they are. r²SCAN+rVV10 in our DFT code (PAW, 480 eV, dipole correction) relaxed up to 6 Å on each side of the interface, and the same atoms of each slab alone, for up to three pairs of endings. The values are those of the pair with the highest work of separation less the cost of its two cuts, which is the potential's less what the bare slabs gain in DFT. Band edges are those of the unstrained bulk crystals in HSE06, plus any spin–orbit shift from r²SCAN in VASP, lined up by the atoms' potentials in each slab's middle, and followed to the interface along any field there.", "check_against_measurements": {"summary": "The barriers were compared with published measurements on 249 pairs, whatever face was measured and with a pair's two barriers related by its measured gap, and were 0.45 eV off for electrons and 0.53 for holes (root mean square), with the largest misses on wide gaps. Their differences between two substrates under one metal beat predicting none, though for electrons only narrowly without the gaps of over 5 eV, but those between two metals on one substrate didn't: they were 0.44 eV off against 0.38, though 70% of those measured at 0.2 eV or more had the right sign. The works were compared with those of 62 pairs, mostly from liquid drops on ceramics or glass and then raised by 28% (the median by which the solid metals' calculated surface energies exceed their liquids' measured surface tensions), and were 0.76 J/m² too high on average, most of all on nitrides, SiC and diamond, and their differences were worse than predicting none (1.04 against 0.54 J/m²). The dipole is unchecked. Where two metals' barriers were calculated to differ by 0.65 eV or more, the measured difference was typically a third of that, so a ranking of metals is the calculation's, and may not hold in real contacts. The 25 electron barriers that were calculated at 0.6 eV or less, with 1.5 eV or more for holes, were 0.5 eV too low on average. About a fifth of the library was added after this comparison: most of its magnets, ordered alloys and semimetals, every crystal of over 24 atoms, and those with Pr, Nd or a noble gas. Eleven electron barriers with those metals, seven of them Cr's, were then 0.77 eV off, or 0.43 without Cr on BN, which was 2.2 eV too low. Three more were stopped unfinished.", "properties": {"electron barrier": {"bar": "missed, with an error in a change of substrate of 0.63 eV, against a bar of 0.40 and 1.31 for predicting no change", "least_change_taken_as_resolved": "0.65 eV"}, "hole barrier": {"bar": "missed, with an error in a change of substrate of 0.80 eV, against a bar of 0.40 and 1.71 for predicting no change", "least_change_taken_as_resolved": "0.8 eV"}}, "failed": {"a barrier's change between two metals on one substrate": "an error of 0.44 eV, against a bar of 0.40 and 0.38 for predicting no change", "work of separation": "an error in a change of 1.04 J/m², against a bar of 0.45 and 0.54 for predicting no change"}}, "known_limit": "Against measurements of liquid metals on crystals with a gap, this method's works of separation did worse than predicting no change. They are those of ideal, clean faces, and can be many times the measured ones, above all on diamond, SiC and nitrides.", "warnings": ["Nothing tests how far the two crystals would react in time, or whether this interface could be grown. Other faces, endings or oxygen contents can give very different values."], "substrate": {"formula": "WS2", "space_group": "P6_3/mmc", "lattice_lengths_A": [3.167, 3.167, 12.419], "face": "(0001)", "cells_in_the_ending": 1, "outer_planes_before_relaxing": "S, W at 1.6 Å", "on_the_relaxed_bare_face": "each element's outermost atom lies at a depth of 0.0 Å for S and 1.6 Å for W", "hse06_gap_eV": 1.5, "r2scan_rvv10_gap_without_spin_orbit_coupling_eV": 1.11, "spin_orbit_coupling_included": true, "bare_ionisation_energy_eV": 5.46, "bare_electron_affinity_eV": 3.95}, "film": {"formula": "ScB2", "space_group": "P6/mmm", "lattice_lengths_A": [3.143, 3.143, 3.53], "face": "(0001)", "cells_in_the_ending": 1, "outer_planes_before_relaxing": "Sc, B₂ at 1.8 Å", "on_the_relaxed_bare_face": "each element's outermost atom lies at a depth of 0.0 Å for Sc and 1.7 Å for B", "note": "The lattice lengths are the unstrained crystal's, and the bare levels the strained film's.", "bare_work_function_eV": 4.06}, "fit": "1 cell of ScB₂(0001) on 1 of WS₂(0001), with [2-1-10] along [11-20], in 8.7 Å² and 24 atoms; the film is strained by +0.8% and +0.8% in the plane and −0.1% along its normal", "values": {"electron_barrier_eV": 0.53, "hole_barrier_eV": 0.97, "work_of_separation_J_per_m2": 2.45, "shortest_distance_across_A": 2.59, "interface_dipole_eV": -0.43}, "standard_errors": {}, "definitions": {"electron_barrier_eV": "The substrate's conduction edge less the Fermi level.", "hole_barrier_eV": "The Fermi level less the substrate's valence edge.", "work_of_separation_J_per_m2": "The energy to part the interface into two relaxed slabs, with the film still strained.", "shortest_distance_across_A": "The shortest distance between an atom of the substrate and one of the film.", "interface_dipole_eV": "How far joining raises the film's levels against the substrate's, from where a common vacuum level puts them."}, "search": ["the learned potential PET-MAD, with D3's dispersion, relaxed 32 placings of 2 pairs of endings, and has a work of separation of 3.33 J/m² for this one", "WS₂ ends, before relaxing and in one cell of its face, in S, W at 1.6 Å", "ScB₂ ends, before relaxing and in one cell of its face, in Sc, B₂ at 1.8 Å"], "other_endings": [], "bonding": "shortest distance across 2.59 Å (Sc–S, the film's atom first); contacts within 1.17 times their covalent radii and 0.7 Å of both atoms' shortest: Sc–S 34.5 per nm² at 2.59–2.60 Å", "structure": {"cell_A": [[3.167, 0.0, 0.0], [-1.584, 2.743, 0.0], [0.0, 0.0, 50.4]], "symbols": "S W S S W S S W S S W S B B Sc B B Sc B B Sc B B Sc", "substrate_atoms": 12, "positions_from_the_learned_potential_A": [[1.58, 0.91, 7.36], [-0.0, 1.83, 8.92], [1.58, 0.91, 10.49], [-0.0, 1.83, 13.54], [1.58, 0.91, 15.1], [-0.0, 1.83, 16.66], [1.58, 0.91, 19.75], [-0.0, 1.83, 21.31], [1.58, 0.91, 22.87], [-0.01, 1.81, 25.9], [1.57, 0.9, 27.45], [-0.01, 1.81, 29.1], [1.57, 2.73, 43.04], [-0.01, 1.81, 43.04], [1.57, 0.9, 41.43], [1.57, 2.73, 39.63], [-0.01, 1.81, 39.63], [1.57, 0.9, 37.88], [1.57, 2.73, 36.12], [-0.01, 1.82, 36.12], [1.57, 0.9, 34.37], [1.57, 2.73, 32.59], [-0.01, 1.81, 32.62], [1.57, 0.9, 30.89]], "relaxed_positions_A": [[1.58, 0.91, 7.36], [-0.0, 1.83, 8.92], [1.58, 0.91, 10.49], [0.0, 1.83, 13.54], [1.58, 0.91, 15.1], [0.0, 1.83, 16.66], [1.58, 0.91, 19.75], [0.0, 1.83, 21.31], [1.58, 0.91, 22.87], [-0.01, 1.81, 25.9], [1.58, 0.9, 27.45], [-0.01, 1.81, 29.12], [1.57, 2.73, 43.09], [-0.02, 1.81, 43.09], [1.57, 0.9, 41.48], [1.57, 2.73, 39.68], [-0.01, 1.81, 39.68], [1.57, 0.9, 37.93], [1.57, 2.73, 36.17], [-0.02, 1.82, 36.17], [1.57, 0.9, 34.43], [1.57, 2.73, 32.64], [-0.02, 1.82, 32.67], [1.57, 0.9, 30.96]], "largest_force_eV_per_A": 0.013}, "run_times": ["structure search with the learned potential PET-MAD and D3 (24 atoms): 68 s on 16 vCPUs (AMD EPYC).", "r²SCAN+rVV10 potentials and edges of a bulk crystal in our DFT code (6 atoms): 7 s on 16 vCPUs (AMD EPYC).", "HSE06 band edges of a bulk crystal in our DFT code (6 atoms): 10 s on 16 vCPUs (AMD EPYC).", "r²SCAN+rVV10 relaxation of a slab in our DFT code, 3 runs (12 to 24 atoms): 14 to 46 s each on 16 vCPUs (Intel Xeon).", "r²SCAN+rVV10 single point of a slab in our DFT code, 3 runs (12 to 24 atoms): 11 to 48 s each on 16 vCPUs (Intel Xeon)."]}